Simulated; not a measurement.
{"formula": "Pd3CuAl4", "space_group": "R3", "property": "orbital make-up of the electronic states", "method": {"name": "r²SCAN, with Löwdin's projections of the states", "program": "our DFT code", "known_error": "In our tests on 61 crystals, our DFT code and VASP agreed within 0.05 eV on a centre and 1 point on a share nine times in ten, but another choice of orbitals often changes a share by 10 to 60% of itself, and typically moves a centre by 0.1 eV, or by 0.3 for an early metal's d and 0.7 for a metal's p."}, "notes": ["Our DFT code projects the states on free atoms' orbitals, made orthogonal by Löwdin's method, and our own script averages over energy, so counts and shares are approximate.", "A shell's centre is the mean energy of the middle 80% of its filled states, over all its element's atoms, and its marks are the means around their 10% and 90% points. Its count includes its share of the bonds, so a formally empty shell has one too.", "Energies are from the Fermi level, and states are counted down to −12 eV, or −17 for Al 3p. A shell may have gaps between its marks, so its centre is a mean and needn't be a level. Weight in a distant band can pull a mark far out, and the centre too.", "Densities of states are of both spins, and are converged to about 5%, except beside narrow peaks and in dips. Those at the Fermi level are averaged over about 0.1 eV, so beside a steep edge they take in its tail.", "The rest of the states lies in shells that aren't named, such as most elements' outer s, or in no orbital, as between the atoms. Most metals' empty p shells aren't projected on, so their neighbours' counts and shares take in part of that weight."], "caution": "The crystal's structure or ground state is in some doubt; see the notes after the results.", "structure": {"cell": {"a": 6.843, "c": 8.37}, "sites": [["Pd", "9b", 0.0304, 0.7607, 0], ["Cu", "3a", 0, 0, 0.5312], ["Al", "3a", 0, 0, 0.2285], ["Al", "9b", 0.1024, 0.3969, 0.4348]], "relaxed_in": "r²SCAN", "starting_structure": "a guess, made by putting other elements into another crystal's structure, and relaxing or resizing it with learned potentials"}, "values": {"filled_shells": {"Pd 4d": {"electrons_per_atom": 9.3, "centre_eV": -4.37, "lower_mark_eV": -6.2, "upper_mark_eV": -2.7}, "Cu 3d": {"electrons_per_atom": 9.7, "centre_eV": -3.96, "lower_mark_eV": -5.1, "upper_mark_eV": -3.1}, "Al 3p": {"electrons_per_atom": 2.2, "centre_eV": -4.36, "lower_mark_eV": -8.2, "upper_mark_eV": -1.1}}, "states_at_the_fermi_level_per_eV_per_atom": 0.19, "mean_states_per_eV_per_atom_in_ranges_from_the_fermi_level": {"−1.5 to 0 eV": 0.26, "−0.3 to 0 eV": 0.15, "0 to 0.3 eV": 0.23, "0 to 1.5 eV": 0.22}, "shares_at_the_fermi_level_percent": {"Al 3p": 54, "Pd 4d": 24, "Cu 3d": 5, "the rest": 18}, "states_at_the_fermi_level_per_eV_per_atom_of_its_element": {"Pd 4d": 0.12, "Cu 3d": 0.07, "Al 3p": 0.2}}, "ground_state": {"method": "r²SCAN", "program": "our DFT code", "energy_above_hull_meV_per_atom": 0, "magnetic_order": "none"}, "notes_on_the_results": {"notes": ["Within 1.5 eV of the Fermi level the density of states, per eV and atom and averaged over about 0.1 eV, is highest (0.44) at the lower end of that range. Within 1.5 eV of the Fermi level it is lowest (0.11) at −0.45 eV.", "The remaining notes are on the crystal's structure and ground state.", "Learned potentials relaxed some other structures of this formula and put them higher, and DFT didn't calculate them, so one may still be lower."]}, "run_times": {"this_property": ["Our DFT code, r²SCAN single point with density of states (8 atoms, 8×8×8 k-mesh, 14×14×14 k-mesh for the density of states): 32 s on 16 vCPUs (AMD EPYC)."]}}